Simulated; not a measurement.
{"material": "I4₁/amd HfSiO₄(110) on P4/nmm PbClF(001)", "family": "junctions of semiconductors and insulators", "design": {"substrate": "PbClF", "film": "HfSiO4", "fit": 1}, "method": "One abrupt interface between two stoichiometric slabs in vacuum, at 0 K, with the film strained to the substrate. Indices are on the axes of each space group's standard setting. Each crystal was relaxed beforehand in r²SCAN+rVV10 in VASP. The learned potential PET-MAD ranked its faces and endings, and with D3 chose the arrangement, and but for magnetic metals and some other magnets set the film's thinning and inner displacements and each slab's far face, which DFT holds as they are. r²SCAN+rVV10 in our DFT code (PAW, 480 eV, dipole correction) relaxed up to 6 Å on each side of the interface, and the same atoms of each slab alone, for up to three pairs of endings. The values are those of the pair with the highest work of separation less the cost of its two cuts, which is the potential's less what the bare slabs gain in DFT. Band edges are those of the unstrained bulk crystals in HSE06, plus any spin–orbit shift, lined up by the atoms' potentials in each slab's middle, and followed to the interface along any field there. The spin–orbit shifts of PbClF are HSE06's own, on that build. They're how far the whole zone's edges move, against the mean potential, when the coupling is turned on. The spin–orbit shifts of HfSiO₄ are from r²SCAN in VASP.", "check_against_measurements": {"summary": "The valence offsets were compared with published measurements on 103 pairs, whatever face was measured, and the conduction offsets on 40, many of them derived from measured gaps. They were 0.91 and 0.93 eV off (root mean square). Half of the valence offsets were within 0.38 eV, but 19 missed by over 1 eV, and the worst by 3.9 eV. Sorted afterwards, those with a face that is said to be made neutral by a partly filled plane, or with a warning of a field, did no better than predicting no change, and those with a gap of over 6 eV were about 1.2 eV off. The work and the dipole are unchecked. About a fifth of the library was added after this comparison: most of its magnets, ordered alloys and semimetals, every crystal of over 24 atoms, and those with Pr, Nd or a noble gas.", "properties": {"valence offset": {"bar": "missed, with a mean error in a change of 0.92 eV, against a bar of 0.35 and 1.76 for predicting no change", "least_change_taken_as_resolved": "0.95 eV"}, "conduction offset": {"bar": "missed, with a mean error in a change of 0.70 eV, against a bar of 0.35 and 1.42 for predicting no change", "least_change_taken_as_resolved": "0.95 eV"}}}, "warnings": ["Nothing tests how far the two crystals would react in time, or whether this interface could be grown. Other faces, endings or oxygen contents can give very different values."], "caution": "Some of these results are doubtful; see the notes after them.", "substrate": {"formula": "PbClF", "space_group": "P4/nmm", "lattice_lengths_A": [4.088, 4.088, 7.194], "face": "(001)", "cells_in_the_ending": 1, "outer_planes_before_relaxing": "Cl, Pb at 1.0 Å, F₂ at 2.5 Å", "on_the_relaxed_bare_face": "each element's outermost atom lies at a depth of 0.0 Å for Cl, 1.1 Å for Pb and 2.6 Å for F", "hse06_gap_eV": 4.19, "r2scan_rvv10_gap_without_spin_orbit_coupling_eV": 3.88, "spin_orbit_coupling_included": true, "bare_ionisation_energy_eV": 8.15, "bare_electron_affinity_eV": 3.96}, "film": {"formula": "HfSiO4", "space_group": "I4_1/amd", "lattice_lengths_A": [6.557, 6.557, 5.963], "face": "(110)", "cells_in_the_ending": 1, "outer_planes_before_relaxing": "O₂, HfSi at 0.9 Å, O₂ at 1.7 Å, O₂ at 2.3 Å", "on_the_relaxed_bare_face": "each element's outermost atom lies at a depth of 0.0 Å for O, 0.8 Å for Si and 1.1 Å for Hf", "note": "The lattice lengths are the unstrained crystal's, and the bare levels the strained film's.", "hse06_gap_eV": 7.28, "r2scan_rvv10_gap_without_spin_orbit_coupling_eV": 6.06, "spin_orbit_coupling_included": true, "bare_ionisation_energy_eV": 9.6, "bare_electron_affinity_eV": 2.32}, "fit": "3 cells of HfSiO₄(110) on 5 of PbClF(001), with [001] along [110], in 83.5 Å² and 234 atoms; the film is strained by +3.9% and −3.0% in the plane and −0.9% along its normal", "values": {"valence_offset_eV": -1.44, "conduction_offset_eV": 1.65, "work_of_separation_J_per_m2": 0.22, "shortest_distance_across_A": 3.01, "interface_dipole_eV": 0.01, "alignment": "straddling (type I), with the lower conduction edge in PbClF and the higher valence edge in PbClF"}, "standard_errors": {}, "definitions": {"valence_offset_eV": "The film's valence edge less the substrate's.", "conduction_offset_eV": "The film's conduction edge less the substrate's.", "work_of_separation_J_per_m2": "The energy to part the interface into two relaxed slabs, with the film still strained.", "shortest_distance_across_A": "The shortest distance between an atom of the substrate and one of the film.", "interface_dipole_eV": "How far joining raises the film's levels against the substrate's, from where a common vacuum level puts them."}, "search": ["the learned potential PET-MAD, with D3's dispersion, relaxed 32 placings, and has a work of separation of 0.23 J/m² for this one", "PbClF ends, before relaxing and in one cell of its face, in Cl, Pb at 1.0 Å, F₂ at 2.5 Å", "HfSiO₄ ends, before relaxing and in one cell of its face, in O₂, HfSi at 0.9 Å, O₂ at 1.7 Å, O₂ at 2.3 Å"], "other_endings": [], "bonding": "shortest distance across 3.01 Å (O–Cl, the film's atom first); contacts within 1.17 times their covalent radii and 0.7 Å of both atoms' shortest: none", "structure": {"cell_A": [[4.088, 4.088, 0.0], [-12.263, 8.175, 0.0], [0.0, 0.0, 53.76]], "symbols": "Cl Pb F F Pb Cl Cl Pb F F Pb Cl Cl Pb F F Pb Cl Cl Pb F F Pb Cl Cl Pb F F Pb Cl Cl Pb F F Pb Cl Cl Pb F F Pb Cl Cl Pb F F Pb Cl Cl Pb F F Pb Cl Cl Pb F F Pb Cl Cl Pb F F Pb Cl Cl Pb F F Pb Cl Cl Pb F F Pb Cl Cl Pb F F Pb Cl Cl Pb F F Pb Cl O O Hf Si O O O O Hf Si O O O O Hf Si O O O O Hf Si O O O O Hf Si O O O O Hf Si O O O O Hf Si O O O O Hf Si O O O O Hf Si O O O O Hf Si O O O O Hf Si O O O O Hf Si O O O O Hf Si O O O O Hf Si O O O O Hf Si O O O O Hf Si O O O O Hf Si O O O O Hf Si O O O O Hf Si O O O O Hf Si O O O O Hf Si O O O O Hf Si O O O O Hf Si O O O O Hf Si O O", "substrate_atoms": 90, "positions_from_the_learned_potential_A": [[-6.13, 8.18, 6.91], [-8.18, 10.21, 8.0], [-8.17, 8.18, 9.49], [-6.13, 10.22, 9.49], [-6.13, 8.18, 10.98], [-8.18, 10.22, 12.04], [-6.13, 8.18, 14.18], [-8.18, 10.22, 15.23], [-8.18, 8.18, 16.71], [-6.13, 10.22, 16.71], [-6.13, 8.18, 18.19], [-8.18, 10.22, 19.24], [-6.13, 8.18, 21.38], [-8.13, 10.21, 22.45], [-8.09, 8.21, 23.97], [-6.08, 10.28, 23.97], [-6.12, 8.21, 25.57], [-8.09, 10.45, 26.5], [-2.04, 4.09, 6.91], [-4.09, 6.12, 8.0], [-4.09, 4.09, 9.49], [-2.04, 6.14, 9.49], [-2.04, 4.09, 10.98], [-4.09, 6.13, 12.04], [-2.04, 4.09, 14.18], [-4.09, 6.13, 15.23], [-4.09, 4.09, 16.71], [-2.04, 6.13, 16.71], [-2.04, 4.09, 18.19], [-4.09, 6.13, 19.24], [-2.04, 4.09, 21.38], [-4.13, 6.12, 22.53], [-4.18, 4.05, 23.97], [-2.09, 6.07, 23.97], [-2.04, 4.05, 25.41], [-4.27, 6.06, 26.5], [-6.13, 4.09, 6.91], [-8.18, 6.12, 8.0], [-4.09, 8.18, 9.49], [-6.13, 6.14, 9.49], [-6.13, 4.09, 10.98], [-8.18, 6.13, 12.04], [-2.04, 8.18, 14.18], [-8.18, 6.13, 15.23], [-4.09, 8.18, 16.71], [-6.13, 6.13, 16.71], [-2.04, 8.18, 18.19], [-8.18, 6.13, 19.24], [-2.04, 8.18, 21.38], [-8.15, 6.13, 22.53], [-4.09, 8.17, 23.99], [-6.13, 6.12, 23.98], [-2.05, 8.14, 25.55], [-8.01, 6.18, 26.49], [-10.21, 8.18, 6.91], [-0.01, 2.04, 8.0], [0.0, 0.01, 9.49], [2.05, 2.05, 9.49], [-10.22, 8.18, 10.98], [-0.0, 2.04, 12.04], [-10.22, 8.18, 14.18], [-0.0, 2.04, 15.23], [0.0, 0.0, 16.71], [2.04, 2.04, 16.71], [-10.22, 8.18, 18.19], [-0.0, 2.04, 19.24], [-10.22, 8.18, 21.38], [-0.01, 2.04, 22.43], [-12.19, 8.17, 23.88], [-10.16, 10.23, 23.87], [-10.22, 8.21, 25.42], [0.0, 2.05, 26.15], [2.05, 4.09, 6.91], [-0.01, 6.12, 8.0], [0.0, 4.09, 9.49], [-2.04, 2.05, 9.49], [2.04, 4.09, 10.98], [-0.0, 6.13, 12.04], [2.04, 4.09, 14.18], [-0.0, 6.13, 15.23], [-0.0, 4.09, 16.71], [-2.04, 2.04, 16.71], [2.04, 4.09, 18.19], [-0.0, 6.13, 19.24], [2.04, 4.09, 21.38], [-0.05, 6.13, 22.44], [-0.06, 4.1, 23.87], [-2.1, 2.03, 23.87], [2.04, 4.09, 25.38], [-0.07, 5.89, 26.49], [-2.0, 4.24, 46.85], [-10.21, 7.93, 46.84], [-2.7, 2.68, 45.75], [-0.66, 4.72, 46.06], [-0.63, 3.35, 45.1], [-11.59, 8.82, 45.11], [-1.92, 1.33, 44.41], [1.97, 2.67, 44.41], [0.02, 2.0, 43.6], [-3.38, 5.4, 43.56], [3.43, 4.17, 42.71], [0.72, 3.92, 42.7], [-10.86, 9.37, 42.15], [-1.35, 2.8, 42.15], [-0.66, 4.72, 41.28], [-2.7, 2.68, 41.28], [-9.65, 8.14, 40.4], [-2.57, 4.03, 40.41], [0.16, 3.35, 39.85], [-0.11, 0.65, 39.86], [-3.38, 5.4, 38.98], [0.03, 2.0, 38.98], [1.37, 2.14, 38.1], [-1.32, 1.85, 38.1], [-2.0, 4.58, 37.56], [-10.21, 7.59, 37.56], [-2.7, 2.68, 36.69], [-0.66, 4.72, 36.69], [-0.79, 3.37, 35.81], [-11.42, 8.8, 35.81], [-1.89, 1.31, 35.26], [1.93, 2.69, 35.26], [0.02, 2.0, 34.39], [-3.38, 5.4, 34.39], [3.42, 4.16, 33.51], [0.72, 3.92, 33.51], [-10.86, 9.36, 32.95], [-1.35, 2.81, 32.95], [-0.65, 4.73, 32.08], [-2.7, 2.7, 32.1], [-9.62, 8.09, 31.25], [-2.6, 4.08, 31.25], [-0.01, 3.38, 30.56], [0.05, 0.62, 30.57], [2.06, 4.03, 29.94], [0.02, 1.99, 29.62], [1.38, 2.46, 28.84], [-1.33, 1.51, 28.83], [-8.81, 11.05, 46.85], [-4.76, 6.56, 46.84], [-9.51, 9.49, 45.75], [-7.47, 11.54, 46.06], [-7.44, 10.17, 45.1], [-6.14, 7.46, 45.11], [-8.73, 8.14, 44.41], [-4.85, 9.48, 44.41], [-6.79, 8.81, 43.6], [2.07, 4.04, 43.56], [-7.47, 6.89, 42.71], [-6.1, 10.73, 42.7], [-5.41, 8.01, 42.15], [-8.16, 9.61, 42.15], [-7.47, 11.54, 41.28], [-9.51, 9.49, 41.28], [-4.2, 6.78, 40.4], [-9.38, 10.84, 40.41], [-6.65, 10.16, 39.85], [-6.92, 7.46, 39.86], [2.07, 4.04, 38.98], [-6.79, 8.81, 38.98], [-5.44, 8.95, 38.1], [-8.13, 8.67, 38.1], [-8.81, 11.39, 37.56], [-4.76, 6.23, 37.56], [-9.51, 9.49, 36.69], [-7.47, 11.54, 36.69], [-7.61, 10.19, 35.81], [-5.97, 7.44, 35.81], [-8.7, 8.12, 35.26], [-4.88, 9.5, 35.26], [-6.79, 8.81, 34.39], [2.07, 4.04, 34.39], [-7.48, 6.88, 33.51], [-6.1, 10.73, 33.51], [-5.42, 8.0, 32.94], [-8.15, 9.6, 32.95], [-7.47, 11.53, 32.08], [-9.51, 9.47, 32.1], [-4.16, 6.77, 31.22], [-9.41, 10.85, 31.26], [-6.83, 10.18, 30.56], [-6.8, 7.42, 30.56], [-8.88, 6.72, 29.89], [-6.86, 8.79, 29.62], [-5.54, 9.22, 28.79], [-8.22, 8.33, 28.85], [-7.45, 5.6, 46.85], [0.69, 5.2, 46.84], [-4.06, 8.13, 45.75], [-6.11, 6.09, 46.06], [-6.08, 4.72, 45.1], [-0.69, 6.1, 45.11], [-3.28, 6.78, 44.41], [-3.48, 4.03, 44.41], [-1.34, 7.45, 43.6], [-8.83, 6.77, 43.56], [-2.02, 5.53, 42.71], [-4.73, 5.28, 42.7], [0.04, 6.64, 42.15], [-2.71, 8.25, 42.15], [-6.11, 6.09, 41.28], [-4.06, 8.13, 41.28], [1.25, 5.42, 40.4], [-8.02, 5.39, 40.41], [-5.29, 4.71, 39.85], [-1.47, 6.1, 39.86], [-8.83, 6.77, 38.98], [-1.34, 7.45, 38.98], [-4.08, 3.5, 38.1], [-2.68, 7.3, 38.1], [-7.45, 5.94, 37.56], [0.69, 4.86, 37.56], [-4.06, 8.13, 36.69], [-6.11, 6.09, 36.69], [-6.24, 4.74, 35.81], [-0.52, 6.08, 35.81], [-3.25, 6.76, 35.26], [-3.52, 4.05, 35.26], [-1.34, 7.45, 34.39], [-8.83, 6.77, 34.39], [-2.03, 5.53, 33.51], [-4.73, 5.29, 33.51], [0.03, 6.65, 32.95], [-2.7, 8.26, 32.94], [-6.11, 6.09, 32.06], [-4.06, 8.13, 32.1], [1.28, 5.41, 31.25], [-8.05, 5.4, 31.22], [-5.41, 4.75, 30.56], [-1.3, 6.09, 30.56], [-3.34, 5.45, 29.9], [-1.26, 7.47, 29.63], [-3.99, 3.84, 28.85], [-2.59, 7.03, 28.79]], "relaxed_positions_A": [[-6.13, 8.18, 6.91], [-8.18, 10.21, 8.0], [-8.17, 8.18, 9.49], [-6.13, 10.22, 9.49], [-6.13, 8.18, 10.98], [-8.18, 10.22, 12.04], [-6.13, 8.18, 14.18], [-8.18, 10.22, 15.23], [-8.18, 8.18, 16.71], [-6.13, 10.22, 16.71], [-6.13, 8.18, 18.19], [-8.18, 10.22, 19.24], [-6.13, 8.18, 21.38], [-8.14, 10.22, 22.4], [-8.09, 8.21, 23.93], [-6.09, 10.28, 23.94], [-6.12, 8.21, 25.47], [-8.06, 10.5, 26.54], [-2.04, 4.09, 6.91], [-4.09, 6.12, 8.0], [-4.09, 4.09, 9.49], [-2.04, 6.14, 9.49], [-2.04, 4.09, 10.98], [-4.09, 6.13, 12.04], [-2.04, 4.09, 14.18], [-4.09, 6.13, 15.23], [-4.09, 4.09, 16.71], [-2.04, 6.13, 16.71], [-2.04, 4.09, 18.19], [-4.09, 6.13, 19.24], [-2.04, 4.09, 21.38], [-4.12, 6.13, 22.47], [-4.17, 4.05, 23.92], [-2.09, 6.06, 23.93], [-2.04, 4.05, 25.34], [-4.27, 6.06, 26.49], [-6.13, 4.09, 6.91], [-8.18, 6.12, 8.0], [-4.09, 8.18, 9.49], [-6.13, 6.14, 9.49], [-6.13, 4.09, 10.98], [-8.18, 6.13, 12.04], [-2.04, 8.18, 14.18], [-8.18, 6.13, 15.23], [-4.09, 8.18, 16.71], [-6.13, 6.13, 16.71], [-2.04, 8.18, 18.19], [-8.18, 6.13, 19.24], [-2.04, 8.18, 21.38], [-8.15, 6.14, 22.47], [-4.09, 8.17, 23.96], [-6.14, 6.13, 23.94], [-2.04, 8.15, 25.45], [-8.0, 6.19, 26.48], [-10.21, 8.18, 6.91], [-0.01, 2.04, 8.0], [0.0, 0.01, 9.49], [2.05, 2.05, 9.49], [-10.22, 8.18, 10.98], [0.0, 2.04, 12.04], [-10.22, 8.18, 14.18], [0.0, 2.04, 15.23], [0.0, 0.0, 16.71], [2.04, 2.04, 16.71], [-10.22, 8.18, 18.19], [0.0, 2.04, 19.24], [-10.22, 8.18, 21.38], [0.0, 2.04, 22.41], [-12.19, 8.16, 23.86], [-10.16, 10.24, 23.85], [-10.22, 8.21, 25.35], [-0.0, 2.05, 26.14], [2.05, 4.09, 6.91], [-0.01, 6.12, 8.0], [0.0, 4.09, 9.49], [-2.04, 2.05, 9.49], [2.04, 4.09, 10.98], [0.0, 6.13, 12.04], [2.04, 4.09, 14.18], [0.0, 6.13, 15.23], [0.0, 4.09, 16.71], [-2.04, 2.04, 16.71], [2.04, 4.09, 18.19], [0.0, 6.13, 19.24], [2.04, 4.09, 21.38], [-0.03, 6.13, 22.39], [-0.07, 4.11, 23.85], [-2.1, 2.02, 23.85], [2.04, 4.09, 25.32], [-0.11, 5.86, 26.52], [-2.0, 4.24, 46.82], [-10.21, 7.93, 46.82], [-2.7, 2.68, 45.72], [-0.66, 4.72, 46.03], [-0.63, 3.35, 45.07], [-11.59, 8.83, 45.08], [-1.92, 1.33, 44.38], [1.96, 2.67, 44.38], [0.02, 2.0, 43.57], [-3.38, 5.4, 43.53], [3.42, 4.17, 42.68], [0.71, 3.92, 42.68], [-10.87, 9.37, 42.12], [-1.35, 2.8, 42.12], [-0.66, 4.72, 41.25], [-2.7, 2.68, 41.25], [-9.65, 8.14, 40.38], [-2.57, 4.03, 40.38], [0.16, 3.35, 39.82], [-0.11, 0.65, 39.83], [-3.38, 5.4, 38.95], [0.02, 2.0, 38.95], [1.37, 2.14, 38.08], [-1.32, 1.85, 38.07], [-2.0, 4.58, 37.54], [-10.21, 7.59, 37.53], [-2.7, 2.68, 36.66], [-0.66, 4.72, 36.66], [-0.79, 3.37, 35.78], [-11.43, 8.8, 35.79], [-1.89, 1.31, 35.23], [1.93, 2.69, 35.23], [0.02, 2.0, 34.36], [-3.38, 5.4, 34.36], [3.43, 4.16, 33.5], [0.71, 3.92, 33.49], [-10.87, 9.36, 32.94], [-1.35, 2.81, 32.93], [-0.65, 4.73, 32.05], [-2.7, 2.7, 32.08], [-9.62, 8.09, 31.24], [-2.59, 4.09, 31.24], [-0.0, 3.38, 30.54], [0.05, 0.62, 30.55], [2.07, 4.04, 29.91], [0.02, 2.0, 29.61], [1.39, 2.45, 28.84], [-1.34, 1.54, 28.83], [-8.81, 11.05, 46.82], [-4.76, 6.56, 46.82], [-9.51, 9.49, 45.72], [-7.47, 11.54, 46.03], [-7.44, 10.17, 45.07], [-6.14, 7.46, 45.08], [-8.73, 8.14, 44.38], [-4.85, 9.48, 44.38], [-6.79, 8.81, 43.57], [2.07, 4.04, 43.53], [-7.48, 6.89, 42.68], [-6.1, 10.73, 42.68], [-5.42, 8.01, 42.12], [-8.16, 9.61, 42.12], [-7.47, 11.54, 41.25], [-9.51, 9.49, 41.25], [-4.2, 6.78, 40.38], [-9.38, 10.84, 40.38], [-6.66, 10.16, 39.82], [-6.92, 7.46, 39.83], [2.07, 4.04, 38.95], [-6.79, 8.81, 38.95], [-5.44, 8.95, 38.08], [-8.13, 8.67, 38.07], [-8.82, 11.39, 37.54], [-4.76, 6.23, 37.53], [-9.51, 9.49, 36.66], [-7.47, 11.54, 36.66], [-7.61, 10.19, 35.78], [-5.98, 7.44, 35.79], [-8.7, 8.12, 35.23], [-4.88, 9.5, 35.23], [-6.79, 8.81, 34.36], [2.07, 4.04, 34.36], [-7.48, 6.88, 33.49], [-6.1, 10.73, 33.5], [-5.42, 8.01, 32.92], [-8.16, 9.6, 32.93], [-7.47, 11.53, 32.05], [-9.51, 9.47, 32.08], [-4.17, 6.77, 31.21], [-9.41, 10.85, 31.24], [-6.83, 10.18, 30.54], [-6.81, 7.42, 30.54], [-8.87, 6.72, 29.85], [-6.86, 8.8, 29.61], [-5.52, 9.2, 28.79], [-8.24, 8.36, 28.85], [-7.45, 5.6, 46.82], [0.69, 5.2, 46.82], [-4.06, 8.13, 45.72], [-6.11, 6.09, 46.03], [-6.08, 4.72, 45.07], [-0.69, 6.1, 45.08], [-3.28, 6.78, 44.38], [-3.49, 4.03, 44.38], [-1.34, 7.45, 43.57], [-8.83, 6.77, 43.53], [-2.03, 5.53, 42.68], [-4.74, 5.28, 42.68], [0.03, 6.64, 42.12], [-2.71, 8.25, 42.12], [-6.11, 6.09, 41.25], [-4.06, 8.13, 41.25], [1.25, 5.42, 40.38], [-8.02, 5.39, 40.38], [-5.29, 4.71, 39.82], [-1.47, 6.1, 39.83], [-8.83, 6.77, 38.95], [-1.34, 7.45, 38.95], [-4.08, 3.5, 38.08], [-2.68, 7.3, 38.07], [-7.45, 5.94, 37.54], [0.69, 4.87, 37.53], [-4.06, 8.13, 36.66], [-6.11, 6.09, 36.66], [-6.24, 4.74, 35.78], [-0.52, 6.08, 35.79], [-3.25, 6.76, 35.23], [-3.52, 4.05, 35.23], [-1.34, 7.45, 34.36], [-8.83, 6.77, 34.36], [-2.02, 5.53, 33.5], [-4.74, 5.29, 33.49], [0.03, 6.66, 32.93], [-2.71, 8.26, 32.92], [-6.11, 6.09, 32.03], [-4.06, 8.13, 32.08], [1.28, 5.41, 31.24], [-8.05, 5.41, 31.21], [-5.41, 4.76, 30.54], [-1.3, 6.08, 30.54], [-3.34, 5.46, 29.86], [-1.27, 7.47, 29.61], [-3.98, 3.82, 28.85], [-2.61, 7.06, 28.79]], "largest_force_eV_per_A": 0.097}, "notes_on_the_results": {"warnings": ["The comparison with measurements had no search of the whole zone, and took every spin–orbit shift from r²SCAN, so it doesn't test how the edges of PbClF are found here."]}, "run_times": ["structure search with the learned potential PET-MAD and D3 (234 atoms): 788 s on 16 vCPUs (AMD EPYC).", "r²SCAN+rVV10 potentials and edges of a bulk crystal in our DFT code, 2 runs (6 to 12 atoms): 6 to 7 s each on 16 vCPUs (AMD EPYC).", "HSE06 band edges of a bulk crystal in our DFT code, 2 runs (6 to 12 atoms): 7 to 29 s each on 16 vCPUs (AMD EPYC, Intel Xeon).", "r²SCAN+rVV10 relaxation of a slab in our DFT code, 3 runs (90 to 234 atoms): 111 to 3,752 s each on 16 vCPUs (AMD EPYC, Intel Xeon).", "r²SCAN+rVV10 single point of a slab in our DFT code, 3 runs (90 to 234 atoms): 44 to 478 s each on 16 vCPUs (AMD EPYC, Intel Xeon).", "HSE06 band edges of PbClF, at listed points and over the zone, in our DFT code (6 atoms): 9 s on 16 vCPUs (AMD EPYC).", "HSE06 band edges of PbClF over the zone, without and with spin–orbit coupling, each started from r²SCAN, in our DFT code (6 atoms): 44 s on 16 vCPUs (Intel Xeon).", "HSE06 band edges of HfSiO₄, at listed points and over the zone, in our DFT code (12 atoms): 19 s on 16 vCPUs (AMD EPYC)."]}